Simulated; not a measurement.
{"formula": "Fr3MoS4", "space_group": "Pmmn", "property": "magnetic ground state among collinear orders", "method": {"name": "r²SCAN+rVV10", "program": "dft", "known_error": "On metals with no moment on V to Ni or in an f shell in our tests, it told rightly whether a magnet has a net moment or is an antiferromagnet in 4 of 7, gave moments to 7 of 18 that have no magnetic order, and made weak magnets' moments several times too large."}, "notes": ["The moments are spins alone, and a site's is that within a sphere whose radius is about 0.4 of its atom's shortest bond.", "The values with spin–orbit coupling rest on a further run, with no atom moved and the spins started along c. All the others leave it out.", "The polarisation is averaged over about 0.1 eV.", "Nearly all the compounds of Fr from which the hull is built are copies of like elements' compounds, so a missing competing phase is likelier than usual.", "r²SCAN+rVV10 can give a metal moments that are too large, or that the real one lacks, and can choose the wrong order."], "caution": "Some of these results are doubtful; see the notes after them.", "structure": {"origin_choice": 2, "cell": {"a": 6.83, "b": 11.267, "c": 7.472}, "sites": [["Fr", "2a", 0.25, 0.25, 0.086], ["Fr", "4e", 0.25, 0.5024, 0.6871], ["Mo", "2b", 0.25, 0.75, 0.3049], ["S", "4e", 0.25, 0.5824, 0.1423], ["S", "4f", 0.0092, 0.25, 0.5153]], "relaxed_in": "r²SCAN+rVV10", "starting_structure": "a guess, made by putting other elements into another crystal's structure, with its cell estimated from like compounds, by learned potentials and a fit to DFT's volumes"}, "values": {"magnetic_order": "ferromagnetic", "kind_of_order_is_decided_in_this_method": false, "net_moment_μB_per_formula_unit": 1.0, "magnetisation_T": 0.041, "site_moments_μB": {"Mo": 0.57}, "spin_polarisation_at_fermi_level_percent": 100, "whole_band_gap_of_the_insulating_spin_eV": 2.25, "with_spin_orbit": {"sizes_of_spin_moments_μB": {"Mo": 0.57}, "net_spin_moment_μB_per_formula_unit": 1.0}, "without_it_on_the_same_k_points": {"sizes_of_spin_moments_μB": {"Mo": 0.57}, "net_spin_moment_μB_per_formula_unit": 1.0}, "list_of_orders": [{"order": "parallel spins", "energy_meV_per_magnetic_atom": 0}, {"order": "spins opposed in none of the Mo–Mo pairs at 6.83 Å, all at 7.20 Å and all at 7.47 Å", "energy_meV_per_magnetic_atom": 4.6}, {"order": "spins opposed in none of the Mo–Mo pairs at 6.83 Å, 1/4 at 7.20 Å and half at 7.47 Å", "energy_meV_per_magnetic_atom": 5.2}, {"order": "spins opposed in none of the Mo–Mo pairs at 6.83 Å, half at 7.20 Å and all at 7.47 Å", "energy_meV_per_magnetic_atom": 12.6}, {"order": "spins opposed in all of the Mo–Mo pairs at 6.83 Å, half at 7.20 Å and all at 7.47 Å", "energy_meV_per_magnetic_atom": 39}]}, "ground_state": {"method": "r²SCAN+rVV10", "program": "dft", "energy_above_hull_meV_per_atom": 0}, "notes_on_the_results": {"notes": ["By their coarse meshes of k-points, the list's energies can be several meV off.", "The crystal's relaxation began in space group Pmn2_1 with 16 atoms in the primitive cell, and ended within 0.03 Å of the higher symmetry of space group Pmmn.", "The magnetic order is undecided, since the lowest states are too close to rank with confidence. One of them has opposed spins and no net moment, and the values are for another.", "This is the lowest state found from 15 collinear starts. The list's distances and energies, per Mo, are from rougher runs with fewer k-points, on the structure relaxed from parallel spins. With the two compared states relaxed and with the full k-points, the best other state of short period lies 3.7 meV per Mo higher. An order that turns over less often, as with two layers up and two down, or unevenly, as with one spin in four, lies closer to parallel spins, at +2.8 meV per Mo with the full k-points, but isn't counted as the best other state. The list leaves out further states, from +12.8 up.", "It is a half-metal, with its gap in the minority spin."]}}